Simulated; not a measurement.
{"series": "A film of Hf₀.₅Zr₀.₅O₂, 8 cation planes thick, at the polar bulk's lattice, between Rh(110) electrodes", "what_changes": "the film's phase, on a face of the fluorite's cube", "about": "These values are gathered from the members' own records, and the series may have further members that aren't given here. A pair of members is compared in the methods that have both. The methods disagree on it if two put it in opposite orders, each by more than any stated margin, and it's otherwise too close to tell if one is within that margin. Signs are counted likewise. A percentage is null where the mean size is within the margin. Agreement between methods doesn't show that they're right.", "quantities": [{"quantity": "the mean of the two faces' electron barriers, with HSE06's band edges, in eV", "methods_and_checks": ["Each is a shorted, periodic stack at 0 K, relaxed in r²SCAN+rVV10 in VASP from one domain, with interfaces that the learned potential PET-MAD proposed. The other methods are single points on that structure. The electrodes are strained onto the film, by amounts and in cells that can differ between members. An alloy is one ordered arrangement. A stack with an electrode of pure Fe, Co or Ni has collinear spin, and any other has no spin, even if it's magnetic. A barrier is the distance from the Fermi level to the film's band edge, extrapolated to its outermost cations along the straight line of the electrostatic potential at its middle's atoms, whose slope is the field. In a polar (001) fluorite that line is fitted with a tail from each face, which falls to 31% a plane, so its field is the one that the middle would have without the faces' distortions. The values with HSE06's edges are r²SCAN+rVV10's, moved by HSE06's shift of the edge in the film's bulk, so for one bulk their changes are r²SCAN+rVV10's own. These ideal interfaces miss our marks against measured ones, which are rough, oxidised and full of defects. Our 52 barriers with HSE06's edges are a mean of 0.6 eV (28%) off, counting three that we couldn't calculate as wholly wrong, and their changes between electrodes 0.47 eV (94%), with 71% of signs right. In GaN the Fermi level always came out too near the valence band, by up to 1.2 eV. In our own tests, HSE06 in the whole stack differed from its edges alone by a mean of 0.15 eV, and by up to 0.7 (25%). An electrode twice as thick moved two stacks' barriers by up to 0.07 eV (3%), and Quantum ESPRESSO matched VASP's PBEsol barriers to a mean of 0.01 eV (under 1%). Faces of nearly the same energy can have very different barriers, and the search can miss a lower one. Between HfO₂, Hf₀.₅Zr₀.₅O₂ and ZrO₂ on one electrode, beyond the usual shift between those films, 30% of the barriers differed by over 0.25 eV (14% of their mean), and the worst by 2.5 eV, which can reverse the change on switching. So such a difference may come from the face that was found, and not from the film or electrode."], "members": [{"member": "monoclinic (P2₁/c)", "HSE06's edges on r²SCAN+rVV10's line-up": 1.86}, {"member": "polar (Pca2₁)", "HSE06's edges on r²SCAN+rVV10's line-up": 2.9}]}, {"quantity": "the mean of the two faces' electron barriers, in eV", "methods_and_checks": ["Each is a shorted, periodic stack at 0 K, relaxed in r²SCAN+rVV10 in VASP from one domain, with interfaces that the learned potential PET-MAD proposed. The other methods are single points on that structure. The electrodes are strained onto the film, by amounts and in cells that can differ between members. An alloy is one ordered arrangement. A stack with an electrode of pure Fe, Co or Ni has collinear spin, and any other has no spin, even if it's magnetic. A barrier is the distance from the Fermi level to the film's band edge, extrapolated to its outermost cations along the straight line of the electrostatic potential at its middle's atoms, whose slope is the field. In a polar (001) fluorite that line is fitted with a tail from each face, which falls to 31% a plane, so its field is the one that the middle would have without the faces' distortions. These ideal interfaces miss our marks against measured ones, which are rough, oxidised and full of defects. Our 52 barriers with HSE06's edges are a mean of 0.6 eV (28%) off, counting three that we couldn't calculate as wholly wrong, and their changes between electrodes 0.47 eV (94%), with 71% of signs right. In GaN the Fermi level always came out too near the valence band, by up to 1.2 eV. In our own tests, HSE06 in the whole stack differed from its edges alone by a mean of 0.15 eV, and by up to 0.7 (25%). An electrode twice as thick moved two stacks' barriers by up to 0.07 eV (3%), and Quantum ESPRESSO matched VASP's PBEsol barriers to a mean of 0.01 eV (under 1%). Faces of nearly the same energy can have very different barriers, and the search can miss a lower one. Between HfO₂, Hf₀.₅Zr₀.₅O₂ and ZrO₂ on one electrode, beyond the usual shift between those films, 30% of the barriers differed by over 0.25 eV (14% of their mean), and the worst by 2.5 eV, which can reverse the change on switching. So such a difference may come from the face that was found, and not from the film or electrode."], "members": [{"member": "monoclinic (P2₁/c)", "r²SCAN+rVV10": 1.47, "PBEsol": 1.23, "LDA": 1.18, "RPBE": 1.31, "TASK": 1.85}, {"member": "polar (Pca2₁)", "r²SCAN+rVV10": 2.48, "PBEsol": 2.17, "LDA": 2.12, "RPBE": 2.23, "TASK": 2.89}], "agreement": {"margin": 0.05, "all methods": {"on_each_member's_sign": {"agree": 2, "disagree": 0}, "on_each_pair's_order": {"agree": 1, "disagree": 0}}, "PBEsol against r²SCAN+rVV10": {"on_each_member's_sign": {"agree": 2, "disagree": 0}, "on_each_pair's_order": {"agree": 1, "disagree": 0}, "mean_difference": -0.275, "mean_absolute_difference_as_percent_of_the_mean_size": 13.9, "mean_absolute_difference_in_changes_between_members_as_percent_of_their_mean_size": 6.9}, "LDA against r²SCAN+rVV10": {"on_each_member's_sign": {"agree": 2, "disagree": 0}, "on_each_pair's_order": {"agree": 1, "disagree": 0}, "mean_difference": -0.325, "mean_absolute_difference_as_percent_of_the_mean_size": 16.5, "mean_absolute_difference_in_changes_between_members_as_percent_of_their_mean_size": 6.9}, "RPBE against r²SCAN+rVV10": {"on_each_member's_sign": {"agree": 2, "disagree": 0}, "on_each_pair's_order": {"agree": 1, "disagree": 0}, "mean_difference": -0.205, "mean_absolute_difference_as_percent_of_the_mean_size": 10.4, "mean_absolute_difference_in_changes_between_members_as_percent_of_their_mean_size": 8.9}, "TASK against r²SCAN+rVV10": {"on_each_member's_sign": {"agree": 2, "disagree": 0}, "on_each_pair's_order": {"agree": 1, "disagree": 0}, "mean_difference": 0.395, "mean_absolute_difference_as_percent_of_the_mean_size": 20.0, "mean_absolute_difference_in_changes_between_members_as_percent_of_their_mean_size": 3.0}}}]}